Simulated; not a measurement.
{"formula": "ZrVAt6", "space_group": "P-31m", "property": "relaxed structure and formation energy", "method": {"name": "r²SCAN+rVV10", "program": "our DFT code", "known_error": "On crystals of molecules or chains in our tests, it missed measured formation enthalpies by 0.07 eV per atom and volumes by 3% on average."}, "notes": ["DFT took every step of the relaxation. No distortion of lower symmetry was looked for, except any that an order of spins or orbitals brings, so the crystal may be unstable against one.", "The values with spin–orbit coupling rest on a further run, with no atom moved and the spins started along c. All the others leave it out. In our tests on six compounds, our DFT code and VASP differed by 0.01 eV per atom on average in the coupling's effect on the formation energy.", "The hull is built from a list of measured and predicted phases of these elements, in the same method. Most of those were relaxed by a learned potential and then loosely by DFT, which in a few left the potential's cell as it was.", "Our list of phases has no other structure of this formula, so none was compared.", "Nearly all the compounds of At from which the hull is built are copies of like elements' compounds, so a missing competing phase is likelier than usual.", "Spin–orbit coupling, left out unless a result names it, is strong in At. In our r²SCAN tests it raised four astatides' formation energies by 0.2 eV per At atom, lowered KAtF₄'s by as much, and narrowed the astatides' gaps by up to 0.9 eV.", "Astatine has no stable isotope, so this crystal is radioactive.", "Its gap is called direct or indirect in the zone of the magnetic cell, which is twice as large as the crystal's primitive cell and folds its bands.", "Its band edges weren't searched for again with spin–orbit coupling, so its gap with that may be too wide. Its two gaps alone don't show whether spin–orbit coupling has inverted the bands.", "Without a U, the gap in r²SCAN+rVV10 of a compound with moments on an open d shell can be several times too narrow.", "With spin–orbit coupling a gap in r²SCAN+rVV10 is usually too narrow, unless the bands are inverted, so it needn't be nearer the real one than the gap without.", "r²SCAN+rVV10 can choose the wrong magnetic order, or give one to a crystal that really has none."], "structure": {"cell": {"a": 7.364, "c": 6.828}, "sites": [["Zr", "1a", 0, 0, 0], ["V", "1b", 0, 0, 0.5], ["At", "6k", 0.325, 0, 0.2548]], "relaxed_in": "r²SCAN+rVV10", "before_relaxation": {"source": "a guess, made by putting other elements into another crystal's structure, with its cell estimated from like compounds, by learned potentials and a fit to DFT's volumes", "space_group": "P-31m", "cell": {"a": 7.87, "c": 6.857}, "sites": [["Zr", "1a", 0, 0, 0], ["V", "1b", 0, 0, 0.5], ["At", "6k", 0.2976, 0, 0.2516]]}}, "values": {"formation_energy_eV_per_atom": -0.725, "energy_above_hull_meV_per_atom": 0, "band_gap_eV": 1.14, "gap_is_direct": false, "least_direct_gap_eV": 1.18, "density_g_per_cm3": 7.26, "volume_Å3_per_atom": 40.08, "magnetic_order": "antiferromagnetic", "kind_of_order_is_decided_in_this_method": true, "net_moment_μB_per_formula_unit": 0.0, "formation_energy_with_spin_orbit_eV_per_atom": -0.594, "band_gap_with_spin_orbit_eV": 0.59, "dimensions_of_bonding": 1, "is_polar": false, "nearest_neighbours_Å": {"V–At": 2.92, "Zr–At": 2.96}, "neighbours": {"Zr": "6 At at 2.96 Å and 2 V at 3.41 Å [ZrAt₆ octahedron]", "V": "6 At at 2.92 Å and 2 Zr at 3.41 Å [VAt₆ octahedron]", "At": "1 V at 2.92 Å and 1 Zr at 2.96 Å (V–At–Zr 71°)"}, "lowest_mixture_of_other_formulas": [{"formula": "ZrAt4", "space_group": "C2/c", "share_of_atoms": 0.625, "formation_energy_eV_per_atom": -0.785, "structure_is_by_analogy": true}, {"formula": "VAt2", "space_group": "P-3m1", "share_of_atoms": 0.375, "formation_energy_eV_per_atom": -0.581, "structure_is_by_analogy": true}], "energy_above_that_mixture_meV_per_atom": -16}, "notes_on_the_results": {"notes": ["The strongest bonds, judged by their lengths, form chains, and the shortest contact between those is At–At at 4.23 Å.", "The formation energy is relative to ω-Zr (lower in r²SCAN+rVV10 than its usual form), bcc V and solid At₂ (a calculated form, as the solid has never been made).", "The relaxed crystal is itself among the listed phases, one built by analogy with a form of ZrVI₆."]}, "run_times": {"relaxation_and_ground_state": ["Our DFT code, r²SCAN+rVV10 single point, 4 runs (8 atoms): from 20 s (80 k-points, light settings) to 83 s (36 k-points, spin-polarised) on 4 vCPUs (Intel Xeon), summing to 3.3 min.", "Our DFT code, r²SCAN+rVV10 single point, 4 runs (spin-polarised): from 20 s (16 atoms, 48 k-points, light settings) to 34 s (8 atoms, 192 k-points) on 16 vCPUs (Intel Xeon), summing to 1.9 min.", "Our DFT code, r²SCAN+rVV10 relaxation, 5 runs (spin-polarised): from 27 s (8 atoms, 80 k-points, 2 steps) to 7.6 min (8 atoms, 80 k-points, 28 steps) on 16 vCPUs, summing to 13 min.", "Our DFT code, r²SCAN+rVV10 single point with band energies, 4 runs (16 atoms, spin-polarised): from 28 s (12 k-points, bands at 8 k-points) to 89 s (75 k-points, bands at 29 k-points) on 16 vCPUs (Intel Xeon), summing to 3.9 min.", "Our DFT code, r²SCAN+rVV10+SOC single point with band energies (16 atoms, 12 k-points, bands at 8 k-points): 4.2 min on 16 vCPUs (Intel Xeon).", "Together these used 6.4 vCPU-hours."]}}